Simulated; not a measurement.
{"formula": "LiLuF4", "space_group": "I4_1/a", "property": "relaxed structure and ground state", "method": {"name": "vdW-DF-cx", "program": "VASP 6.6.1", "in_general": "The crystal is relaxed with density functional theory in VASP, a plane-wave PAW code, using vdW-DF-cx, a nonlocal van der Waals functional, with spin. DFT starts from a learned potential's guess (PET-MAD or PET-OMat) where that lies near the starting structure, and from the starting structure too where the guess goes far. A few collinear magnetic orders are tried wherever a moment survives, and the relaxation keeps the starting symmetry unless such an order lowers it. All this is at 0 K, for perfectly ordered crystals, without zero-point energy, spin–orbit coupling or a Hubbard U. VASP gives the energies, forces and stresses, and our own optimiser moves the atoms and the cell, with the stress corrected for the finite cutoff."}, "structure": {"origin_choice": 2, "cell": {"a": 5.152, "c": 10.542}, "sites": [["Li", "4a", 0, 0.25, 0.125], ["Lu", "4b", 0, 0.25, 0.625], ["F", "16f", 0.1685, 0.0338, 0.7935]], "relaxed_in": "vdW-DF-cx", "starting_structure": "a guess, made by putting other elements into another crystal's structure, and relaxing or resizing it with learned potentials", "before_relaxation": {"space_group": "I4_1/a", "origin_choice": 2, "cell": {"a": 5.132, "c": 10.507}, "sites": [["Li", "4a", 0, 0.25, 0.125], ["Lu", "4b", 0, 0.25, 0.625], ["F", "16f", 0.1673, 0.0328, 0.7937]]}}, "values": {"volume_Å3_per_atom": 11.66, "density_g_per_cm3": 6.12, "formation_energy_eV_per_atom": -3.771, "band_gap_eV": 7.43, "least_direct_gap_eV": 7.49, "magnetic_order": "none"}, "notes_on_the_results": {"notes": ["Relaxed LiLuF₄: space group I4_1/a, 12 atoms in the primitive cell, 11.66 Å³ per atom, 6.12 g/cm³", "Neighbours: Li has 4 F at 1.91 Å [LiF₄ tetrahedron, angles 102 to 126°]. Lu has 8 F (4 at 2.21 and 4 at 2.27 Å) [LuF₈ triangular dodecahedron]. F has 1 Li at 1.91 Å and 2 Lu at 2.21 and 2.27 Å. The shortest Li–Lu distance is 3.64 Å, Li–Li 3.69 Å and Lu–Lu 3.69 Å.", "Formation energy: −3.771 eV per atom, from bcc Li (space group Im-3m), hcp Lu (space group P6_3/mmc) and F₂ molecules.", "Magnetism: no moments survive from a start with parallel spins.", "Band gap (vdW-DF-cx): 7.43 eV, indirect, from a point near k = (0.28, 0.22, 0.78) to Γ. The least direct gap is 7.49 eV, at Γ. Here k is in the reciprocal axes of the conventional cell."]}, "run_times": {"this_calculation": ["The learned potential PET-MAD, first guess at the structure, which DFT may not use (12 atoms): 15 s on 4 vCPUs (Intel Xeon).", "VASP, vdW-DF-cx single point, 2 runs (12 atoms): 57 s (32 k-points, spin-polarised, light settings) and 78 s (128 k-points) on 16 vCPUs (AMD EPYC).", "The learned potential PET-OMat, finite-difference Hessian to precondition DFT's relaxation (12 atoms): 9 s on 4 vCPUs (Intel Xeon).", "VASP, vdW-DF-cx relaxation (12 atoms, 32 k-points, 3 steps): 1.7 min on 16 vCPUs (AMD EPYC).", "VASP, vdW-DF-cx single point with band energies (12 atoms, 75 k-points, bands at 109 k-points): 2.4 min on 16 vCPUs (AMD EPYC).", "Together these used 1.7 vCPU-hours."]}}